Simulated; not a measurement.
{"formula": "Fr2LiAcBr6", "space_group": "Fm-3m", "property": "effective masses", "method": {"name": "r²SCAN+rVV10 without spin–orbit coupling or phonons, as the bare bands' conductivity masses, averaged over each edge's carriers at 300 K", "program": "The DFT code and BoltzTraP2 26.3.1", "known_error": "In our tests against HSE06 with spin–orbit coupling, r²SCAN's mean masses were 8% off for the electrons of 12 semiconductors and 13% off for the holes of nine, which were mostly too light."}, "notes": ["The distance to the next band is the least at one k-point, among the states within 0.1 eV of the edge.", "Spin–orbit coupling on its heavy atoms can change the masses markedly.", "Spin–orbit coupling splits a degenerate valence top, and in our tests on nine cubic crystals made the holes' density-of-states mass 1.8 times lighter.", "The remaining notes are on the crystal's structure and ground state.", "Nearly all the compounds of Fr from which the hull is built are copies of like elements' compounds, so a missing competing phase is likelier than usual.", "The gap of a halide in r²SCAN+rVV10 is typically 25 to 35% too narrow, by our tests."], "values": {"electron_mass_mₑ": 0.32, "electron_density_of_states_mass_mₑ": 0.32, "effective_density_of_conduction_states_at_300_K_per_cm3": 4.5e+18, "conduction_bottom_at": "Γ", "distance_to_the_next_conduction_band_eV": 0.25, "hole_mass_mₑ": 1.9, "hole_density_of_states_mass_mₑ": 7.6, "effective_density_of_valence_states_at_300_K_per_cm3": 5.3e+20, "valence_top_at": "Γ", "distance_to_the_next_valence_band_eV": 0.0}, "structure": {"cell": {"a": 11.39}, "sites": [["Fr", "8c", 0.25, 0.25, 0.25], ["Li", "4a", 0, 0, 0], ["Ac", "4b", 0.5, 0.5, 0.5], ["Br", "24e", 0.2374, 0, 0]], "relaxed_in": "r²SCAN+rVV10", "starting_structure": "a guess, made by putting other elements into another crystal's structure, with its cell estimated from like compounds, by learned potentials and a fit to DFT's volumes"}, "ground_state": {"method": "r²SCAN+rVV10", "program": "dft", "energy_above_hull_meV_per_atom": 26, "magnetic_order": "none"}, "notes_on_the_results": {"notes": ["Three bands meet at the valence top, to within 5 meV."]}, "run_times": {"this_property": ["r²SCAN+rVV10 single point with band energies, 2 runs (10 atoms, 3×3×3 k-mesh): 19 s (bands at 1 k-point) and 29 s (bands at 10 k-points) on 4 vCPUs (Intel Xeon).", "r²SCAN+rVV10 single point with band energies, 5 runs (10 atoms, 3×3×3 k-mesh): from 14 s (bands at 46 k-points) to 43 s (bands at 320 k-points) on 16 vCPUs (Intel Xeon), summing to 2.2 min.", "BoltzTraP2, band interpolation and Boltzmann transport (10 atoms, 10 bands, 257 irreducible k-points): 10 s on 4 vCPUs (AMD EPYC).", "Together these used 39 vCPU-minutes."]}}